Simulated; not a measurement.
{"property": "local vibrational modes of a defect", "host": "zinc-blende ZnS", "formula": "ZnS", "defect": "S on a site of Zn", "symbol": "S_Zn", "charge": "+1", "space_group_of_the_host": "F-43m", "series": ["Local modes of an atom on a site of Zn in zinc-blende ZnS", "Local modes of S_Zn in zinc-blende ZnS, by charge", "Local modes of S_Zn(+1) across hosts"], "method": "Every value is calculated by DFT, and not measured, in the plane-wave PAW program VASP 6.6.1, and is in the meta-GGA r²SCAN unless it's under another method's name. The cell has 64 sites, on the lattice of r²SCAN in our DFT code, with a shifted 2×2×2 k-mesh, a cutoff of 500 eV and the PAW files S_GW and Zn_GW. Its charge has a uniform background, and its forces no correction for that. Each run began with a rough one in PBEsol, from neutral atoms, whose mismatch in charge can set off a BRMIX warning there. The form and spin that it starts from were the lowest at this charge in HSE06, in a search of many sites, shapes and spins in our DFT code, in which this charge is stable for some Fermi levels. That leaves out states whose carrier spreads into the host's bands. Such a search misses a lower form in about 4% of cases. r²SCAN relaxed that start, and moved the light atom (S#1) by ±0.02 Å along three axes. The other force constants began as the perfect supercell's in r²SCAN, with guessed springs for new bonds. Those that a local mode needs were then calculated, by further moves along it, until at least 95% of it lay along calculated moves. That analysis is by our own code. To compare methods, r²SCAN, the screened hybrid HSE06 and the GGAs PBEsol and RPBE were each set to relax the defect in a cell of 64 sites with one k-point, and to move it there along the highest of those modes, up to three (only the highest of a degenerate set), allowing for a small change in their shape. All keep that one lattice. Each method's own would change its values. There is no dispersion term, spin–orbit coupling, temperature or zero-point expansion of the lattice.", "lab_check": "For modes of heavier atoms, r²SCAN passed a check against 45 measured lines in semiconductors, with none in an oxide. It found no mode for one. Its harmonic values of the rest were 2.0% off on average and 9% at worst, and its changes between defects in one host were 8% off, with the right sign in 269 of the 270 that were over 3%. HSE06 was about 2% off, and PBEsol and RPBE 3 to 4% too low. Over both H and heavier atoms, 45 isotope shifts were 4.6% off. Most of the measured lines were read in abstracts, reviews and tables, and no mode in a gap of the host's bands was among them.", "known_error": "No larger cell was tried in this host. In silicon, a cell of this size with this k-mesh mostly gave wavenumbers up to 3% lower than one of 216 sites, and another structure for H beside Pt or Ag. Harder PAW files at 950 eV changed 115 defects' modes by 0.5% on average and 7% at most. Moving every atom changed three defects' by at most 0.2%. A mode near a band's edge can count as local in one cell and not in another, and one can be missed if it's weakly localised, above all in a gap, or if it lies mostly on a displaced neighbour. Under 1,000 cm⁻¹ HSE06's values, which come from its forces, are now and then rough. ", "definitions": "A local mode here lies outside the perfect crystal's phonon bands (over 1% above their top, or in a gap and 2.5% clear of them), and has at least 30% of its kinetic energy on the light atoms and their neighbours. The defect's other atoms may have modes of their own, which are given apart, and only where they were calculated and lie over 2% above the bands. The point group is that of the atoms within about 3 Å of the defect, to 0.05 Å. Modes that it makes degenerate are given as one, at their mean, since the cell's shape and its k-points can split them, and can lower the point group too. Wavenumbers are harmonic unless they're called anharmonic, and are for each element's commonest isotope. Whether a mode shows in infrared absorption or Raman scattering isn't calculated. A light atom's force constants and own wavenumbers are with every other atom held, along its three principal axes, and aren't lines of a spectrum. Its quartiles are those of the wavenumbers among which its kinetic energy along that axis is shared once all atoms move. Inside the host's bands these are rough, since they rest mostly on the perfect crystal's force constants, and are no sharp lines. A small v is a vacancy.", "notes": ["PBEsol has no values, as by our test it relaxed to another structure, or put the unpaired electrons elsewhere.", "RPBE has no values, as by our test it relaxed to another structure, or put the unpaired electrons elsewhere."], "structure_in_r²SCAN": {"shape": "One S lies 0.44 Å from a 4-fold site of Zn, with 2 S at 2.13 Å.", "point_group": "Cs, but within 0.15 Å of C2v", "atoms_Å": {"S#1": "0.000 0.000 0.000", "S#2": "-1.317 -1.252 1.107", "S#3": "1.253 1.319 1.109", "S#4": "-1.403 1.401 3.688", "S#5": "-1.483 1.480 -1.919", "S#6": "1.428 -1.431 -1.935"}, "largest_force_left_eV/Å": 0.009}, "electrons_in_r²SCAN": {"net_spin_μB": 1, "moments_in_the_atoms'_spheres_μB": {"S#1": 0.25, "S#5": 0.17, "S#6": 0.15}, "least_gap_within_one_spin_at_the_k_point_eV": 0.69, "energies_of_other_net_spins_above_it_unrelaxed_with_64_sites_and_one_k_point_eV": {"3 μB": 1.6}}, "top_of_the_host's_phonon_bands_in_r²SCAN": "352 cm⁻¹, from the force constants of a perfect cell of 216 sites. Those lack the long-range field of the longest longitudinal optical waves, which may lie higher, or in a gap. Without that field a gap among the optical bands can also close, and a mode in it then isn't listed.", "local_modes": [{"r²SCAN_wavenumber_cm⁻¹": 399, "degeneracy": 1, "lies": "13% above the host's phonon bands", "shares_of_its_kinetic_energy": {"S#1": 0.45, "S#2": 0.24, "S#3": 0.23}, "moves_for_a_longest_of_1": {"S#1": "0.02 0.02 -1.00", "S#2": "-0.27 -0.25 0.64", "S#3": "0.23 0.25 0.62", "S#4": "0.05 -0.06 -0.09", "S#5": "-0.03 0.03 0.06", "S#6": "0.05 -0.05 0.06"}, "changes_of_bonds_with_those_moves": {"S#1–S#2": 1.18, "S#1–S#3": 1.11}, "direction_of_S#1's_move": "1° from a ⟨100⟩ direction", "isotopes_in_r²SCAN": [{"change": "³⁴S in place of ³²S at S#1", "wavenumber_cm⁻¹": 394, "shift_cm⁻¹": -5.2}], "by_method_with_64_sites_and_one_k_point_cm⁻¹": {"r²SCAN": 405, "HSE06": 437}, "methods'_range_as_%_of_their_mean": 7.7}, {"r²SCAN_wavenumber_cm⁻¹": 362, "degeneracy": 1, "lies": "3% above the host's phonon bands, but so near them that the longest longitudinal optical waves, which the cell lacks, may reach it", "motion": "S#1 moves to and fro between S#2 and S#3, lengthening one distance as it shortens the other: an asymmetric stretch.", "shares_of_its_kinetic_energy": {"S#1": 0.3, "S#3": 0.12, "S#2": 0.1, "S#4": 0.06, "S#6": 0.03, "S#5": 0.02}, "moves_for_a_longest_of_1": {"S#1": "-0.71 -0.71 -0.03", "S#2": "0.32 0.34 -0.35", "S#3": "0.31 0.37 0.39", "S#4": "0.32 0.32 0.00", "S#5": "0.17 0.19 0.01", "S#6": "0.21 0.22 -0.01"}, "changes_of_bonds_with_those_moves": {"S#1–S#2": -1.43, "S#1–S#3": 1.48}, "direction_of_S#1's_move": "2° from a ⟨110⟩ direction", "isotopes_in_r²SCAN": [{"change": "³⁴S in place of ³²S at S#1", "wavenumber_cm⁻¹": 359, "shift_cm⁻¹": -2.9}], "by_method_with_64_sites_and_one_k_point_cm⁻¹": {"r²SCAN": 363, "HSE06": 414}, "methods'_range_as_%_of_their_mean": 13.0}, {"r²SCAN_wavenumber_cm⁻¹": 249, "degeneracy": 1, "lies": "in the gap between the host's phonon bands, from 219 to 274 cm⁻¹", "motion": "It's mostly a motion of other atoms, with under a tenth of its kinetic energy on S#1.", "shares_of_its_kinetic_energy": {"S#6": 0.2, "S#5": 0.19, "S#3": 0.15, "S#2": 0.14, "S#1": 0.08}, "moves_for_a_longest_of_1": {"S#1": "-0.01 0.00 0.61", "S#2": "-0.48 -0.66 -0.07", "S#3": "0.70 0.48 -0.08", "S#4": "0.11 -0.11 -0.12", "S#5": "-0.56 0.58 -0.54", "S#6": "0.61 -0.60 -0.52"}, "changes_of_bonds_with_those_moves": {"S#1–S#2": 0.32, "S#1–S#3": 0.36}, "isotopes_in_r²SCAN": [{"change": "³⁴S in place of ³²S at S#1", "wavenumber_cm⁻¹": 248, "shift_cm⁻¹": -0.6}], "by_method_with_64_sites_and_one_k_point_cm⁻¹": {"r²SCAN": 247, "HSE06": 259}, "methods'_range_as_%_of_their_mean": 4.7}], "light_atoms_in_r²SCAN": [{"atom": "S#1", "neighbours_Å": {"S#2": 2.128, "S#3": 2.131}, "angle_between_them_°": 117, "principal_axes": [{"axis": "-0.01 -0.02 1.00", "force_constant_eV/Å²": 10.8, "own_wavenumber_cm⁻¹": 303, "quartiles_cm⁻¹": [180, 250, 400]}, {"axis": "0.71 0.71 0.02", "force_constant_eV/Å²": 8.61, "own_wavenumber_cm⁻¹": 271, "quartiles_cm⁻¹": [90, 310, 360]}, {"axis": "-0.71 0.71 0.01", "force_constant_eV/Å²": 0.55, "own_wavenumber_cm⁻¹": 68, "quartiles_cm⁻¹": [0, 0, 0]}]}], "bonds_by_method_with_64_sites_and_one_k_point_Å": {"mean from S#1 to S#2 and S#3": {"r²SCAN": 2.13, "HSE06": 2.095}}, "host_crystal": {"primitive_cell_Å": ["2.6951 -2.6951 0.0000", "-2.6951 0.0000 -2.6951", "2.6951 2.6951 0.0000"], "supercell_matrices": {"64 sites": [[-2, 0, 2], [-2, 0, -2], [-2, -4, -2]]}}, "run_times": ["r²SCAN relaxation, force constants and local modes, in VASP, in the small cell, on a 2×2×2 k-mesh (64 atoms): 13,498 s on 32 vCPUs (AMD EPYC).", "r²SCAN relaxation and displacements, in VASP, in the small cell (64 atoms): 2,917 s on 16 vCPUs (AMD EPYC).", "HSE06 relaxation and displacements, in VASP, in the small cell (64 atoms): 4,699 s on 32 vCPUs (AMD EPYC).", "PBEsol relaxation and displacements, in VASP, in the small cell (64 atoms): 1,650 s on 16 vCPUs (Intel Xeon).", "RPBE relaxation and displacements, in VASP, in the small cell (64 atoms): 2,097 s on 16 vCPUs (AMD EPYC).", "r²SCAN single point at another spin, in VASP, in the small cell (64 atoms): 218 s on 16 vCPUs (AMD EPYC)."]}